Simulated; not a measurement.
{"formula": "Y2PtAg3", "space_group": "Pmm2", "property": "Bader charges", "method": {"name": "r²SCAN, with Bader's analysis of the density", "program": "our DFT code", "known_error": "In our tests on over 100 crystals, our DFT code's and VASP's mean charges of an element differed by 0.01 e in the median, and by about 0.3 e at most, in perchlorates, where our DFT code's match a calculation with all the electrons."}, "notes": ["Sites are numbered by element in the order of the structure's list, and are given only where an element's atoms differ by 0.05 e or more.", "A Bader charge is not an oxidation state: in a salt it's usually smaller, and in an alloy it also counts how the atoms share the space.", "Our own script averages the atoms' charges, and gives any maximum of the density on a bond between two like atoms of a non-metal or metalloid to those atoms.", "Electrons between the atoms, as in an electride, count as an atom's unless the density has a maximum there.", "The values leave out spin–orbit coupling."], "caution": "The crystal's structure or ground state is in some doubt; see the notes after the results.", "structure": {"cell": {"a": 3.455, "b": 4.691, "c": 8.028}, "sites": [["Y", "1a", 0, 0, 0], ["Y", "1b", 0, 0.5, 0.4364], ["Pt", "1c", 0.5, 0, 0.2979], ["Ag", "1c", 0.5, 0, 0.6352], ["Ag", "1d", 0.5, 0.5, 0.1222], ["Ag", "1d", 0.5, 0.5, 0.7904]], "relaxed_in": "r²SCAN", "starting_structure": "a guess, made by putting other elements into a known structure and scaling its cell"}, "values": {"mean_charges_e": {"Y": 1.73, "Pt": -1.48, "Ag": -0.66}, "charges_of_unlike_sites_e": {"Ag1": -0.58, "Ag2": -0.74, "Ag3": -0.67}, "mean_basin_volumes_Å3": {"Y": 16.1, "Pt": 26.4, "Ag": 23.8}}, "ground_state": {"method": "r²SCAN", "program": "our DFT code", "energy_above_hull_meV_per_atom": 127, "magnetic_order": "none"}, "notes_on_the_results": {"notes": ["The remaining notes are on the crystal's structure and ground state.", "The crystal's relaxation moved far from the starting structure."]}, "run_times": {"this_property": ["Our DFT code, r²SCAN single point with Bader charges (6 atoms, 720 k-points): 36 s on 4 vCPUs (AMD EPYC)."]}}